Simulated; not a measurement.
{"material": "Pnma MoO₃(100) on Fm-3m K₂O(111)", "family": "junctions of semiconductors and insulators", "design": {"substrate": "K2O", "film": "MoO3", "fit": 1}, "method": "One abrupt interface between two stoichiometric slabs in vacuum, at 0 K, with the film strained to the substrate. Indices are on the axes of each space group's standard setting. Each crystal was relaxed beforehand in r²SCAN+rVV10 in VASP. The learned potential PET-MAD ranked its faces and endings, and with D3 chose the arrangement, and but for magnetic metals and some other magnets set the film's thinning and inner displacements and each slab's far face, which DFT holds as they are. r²SCAN+rVV10 in our DFT code (PAW, 480 eV, dipole correction) relaxed up to 6 Å on each side of the interface, and the same atoms of each slab alone, for up to three pairs of endings. The values are those of the pair with the highest work of separation less the cost of its two cuts, which is the potential's less what the bare slabs gain in DFT. Band edges are those of the unstrained bulk crystals in HSE06, plus any spin–orbit shift from r²SCAN in VASP, lined up by the atoms' potentials in each slab's middle, and followed to the interface along any field there.", "check_against_measurements": {"summary": "The valence offsets were compared with published measurements on 103 pairs, whatever face was measured, and the conduction offsets on 40, many of them derived from measured gaps. They were 0.91 and 0.93 eV off (root mean square). Half of the valence offsets were within 0.38 eV, but 19 missed by over 1 eV, and the worst by 3.9 eV. Sorted afterwards, those with a face that is said to be made neutral by a partly filled plane, or with a warning of a field, did no better than predicting no change, and those with a gap of over 6 eV were about 1.2 eV off. The work and the dipole are unchecked. About a fifth of the library was added after this comparison: most of its magnets, ordered alloys and semimetals, every crystal of over 24 atoms, and those with Pr, Nd or a noble gas.", "properties": {"valence offset": {"bar": "missed, with a mean error in a change of 0.92 eV, against a bar of 0.35 and 1.76 for predicting no change", "least_change_taken_as_resolved": "0.95 eV"}, "conduction offset": {"bar": "missed, with a mean error in a change of 0.70 eV, against a bar of 0.35 and 1.42 for predicting no change", "least_change_taken_as_resolved": "0.95 eV"}}}, "known_limit": "Our DFT code often warns that a k-mesh, which is shifted off Γ, lacks the crystal's symmetry. For 107 bulk crystals with that warning, the HSE06 gaps were within 0.1 eV of VASP's. Its effect on the slabs is untested.", "warnings": ["Nothing tests how far the two crystals would react in time, or whether this interface could be grown. Other faces, endings or oxygen contents can give very different values."], "caution": "Some of these results are doubtful; see the notes after them.", "substrate": {"formula": "K2O", "space_group": "Fm-3m", "lattice_lengths_A": [6.331, 6.331, 6.331], "face": "(111)", "cells_in_the_ending": 1, "outer_planes_before_relaxing": "K, O at 0.9 Å, K at 1.8 Å", "on_the_relaxed_bare_face": "each element's outermost atom lies at a depth of 0.0 Å for K and 1.0 Å for O", "hse06_gap_eV": 3.22, "r2scan_rvv10_gap_without_spin_orbit_coupling_eV": 2.21, "spin_orbit_coupling_included": false, "bare_ionisation_energy_eV": 2.75, "bare_electron_affinity_eV": -0.47}, "film": {"formula": "MoO3", "space_group": "Pnma", "lattice_lengths_A": [13.616, 3.687, 3.901], "face": "(100)", "cells_in_the_ending": 1, "outer_planes_before_relaxing": "O, MoO at 1.8 Å, O at 2.2 Å", "on_the_relaxed_bare_face": "each element's outermost atom lies at a depth of 0.0 Å for O and 1.7 Å for Mo", "note": "The lattice lengths are the unstrained crystal's, and the bare levels the strained film's.", "hse06_gap_eV": 3.2, "r2scan_rvv10_gap_without_spin_orbit_coupling_eV": 2.25, "spin_orbit_coupling_included": true, "bare_ionisation_energy_eV": 9.53, "bare_electron_affinity_eV": 6.33}, "fit": "6 cells of MoO₃(100) on 5 of K₂O(111), with [001] along [1-21], in 86.8 Å² and 219 atoms; the film is strained by +1.2% and −0.6% in the plane and −0.6% along its normal", "values": {"valence_offset_eV": -2.34, "conduction_offset_eV": -2.35, "work_of_separation_J_per_m2": 0.94, "shortest_distance_across_A": 2.66, "interface_dipole_eV": 4.44, "alignment": "staggered (type II), with the lower conduction edge in MoO₃ and the higher valence edge in K₂O"}, "standard_errors": {}, "definitions": {"valence_offset_eV": "The film's valence edge less the substrate's.", "conduction_offset_eV": "The film's conduction edge less the substrate's.", "work_of_separation_J_per_m2": "The energy to part the interface into two relaxed slabs, with the film still strained.", "shortest_distance_across_A": "The shortest distance between an atom of the substrate and one of the film.", "interface_dipole_eV": "How far joining raises the film's levels against the substrate's, from where a common vacuum level puts them."}, "search": ["the learned potential PET-MAD, with D3's dispersion, relaxed 32 placings, and has a work of separation of 1.12 J/m² for this one", "K₂O ends, before relaxing and in one cell of its face, in K, O at 0.9 Å, K at 1.8 Å", "MoO₃ ends, before relaxing and in one cell of its face, in O, MoO at 1.8 Å, O at 2.2 Å"], "other_endings": [], "bonding": "shortest distance across 2.66 Å (O–K, the film's atom first); contacts within 1.17 times their covalent radii and 0.7 Å of both atoms' shortest: O–K 20.7 per nm² at 2.66–3.11 Å", "structure": {"cell_A": [[0.0, 7.754, 0.0], [-11.193, -3.877, 0.0], [0.0, 0.0, 51.84]], "symbols": "K O K K O K K O K K O K K O K K O K K O K K O K K O K K O K K O K K O K K O K K O K K O K K O K K O K K O K K O K K O K K O K K O K K O K K O K K O K O Mo O O O O Mo O O Mo O O O O Mo O O Mo O O O O Mo O O Mo O O O O Mo O O Mo O O O O Mo O O Mo O O O O Mo O O Mo O O O O Mo O O Mo O O O O Mo O O Mo O O O O Mo O O Mo O O O O Mo O O Mo O O O O Mo O O Mo O O O O Mo O O Mo O O O O Mo O O Mo O O O O Mo O O Mo O O O O Mo O O Mo O O O O Mo O O Mo O O O O Mo O O Mo O O O O Mo O", "substrate_atoms": 75, "positions_from_the_learned_potential_A": [[-6.71, 1.28, 6.81], [-8.95, 2.58, 7.86], [-8.95, -0.0, 8.77], [-8.96, 2.58, 10.59], [-8.95, -0.0, 11.51], [-6.72, 1.29, 12.4], [-8.95, -0.0, 14.23], [-6.72, 1.29, 15.14], [-8.95, 2.58, 16.06], [-6.72, 1.29, 17.89], [-8.95, 2.59, 18.73], [-8.95, 0.04, 19.66], [-8.96, 2.7, 21.57], [-8.95, 0.12, 22.22], [-6.85, 1.17, 23.57], [-2.24, 1.28, 6.81], [-4.48, 2.58, 7.86], [-4.47, -0.0, 8.77], [-4.48, 2.58, 10.59], [-4.47, -0.0, 11.51], [-2.24, 1.29, 12.4], [-4.48, 0.0, 14.23], [-2.24, 1.29, 15.14], [-4.48, 2.58, 16.06], [-2.24, 1.29, 17.89], [-4.46, 2.58, 18.67], [-4.45, 0.07, 19.78], [-4.25, 2.58, 22.31], [-4.74, -0.02, 22.34], [-1.52, 1.34, 24.2], [-4.48, 5.16, 6.81], [-6.72, -1.3, 7.86], [-6.71, 3.87, 8.77], [-6.72, -1.3, 10.59], [-6.71, 3.87, 11.51], [-4.48, 5.17, 12.4], [-6.72, 3.88, 14.23], [-4.48, 5.17, 15.14], [-6.72, -1.29, 16.06], [-4.48, 5.17, 17.89], [-6.72, -1.3, 18.71], [-6.57, 3.8, 19.78], [-6.82, -1.33, 21.55], [-6.71, 3.92, 22.38], [-5.13, 5.24, 24.2], [-8.95, -2.59, 6.81], [-11.19, -1.3, 7.86], [-11.19, 3.87, 8.77], [-0.0, 2.58, 10.59], [-11.19, 3.87, 11.51], [-8.95, -2.58, 12.4], [-0.0, 0.0, 14.23], [-8.95, -2.58, 15.14], [0.0, 2.58, 16.06], [-8.95, -2.58, 17.89], [-11.19, -1.29, 18.71], [-0.14, 7.68, 19.77], [-11.07, -1.34, 21.56], [-0.02, 0.02, 22.36], [-8.9, -2.71, 23.96], [-11.19, 1.28, 6.81], [-2.24, 6.46, 7.86], [-2.24, 3.87, 8.77], [-2.24, 6.46, 10.59], [-2.24, 3.87, 11.51], [-0.0, 5.17, 12.4], [-2.24, 3.88, 14.23], [0.0, 5.17, 15.14], [-2.24, 6.46, 16.06], [0.0, 5.17, 17.89], [-2.26, 6.46, 18.68], [-2.26, 3.93, 19.79], [-2.45, 6.46, 22.25], [-1.97, 3.85, 22.34], [-11.05, 1.18, 23.57], [-5.17, -0.97, 45.03], [-5.17, -1.13, 43.37], [-5.17, 4.89, 43.14], [-7.04, -0.86, 42.85], [-5.17, 3.01, 41.0], [-7.04, 5.01, 40.73], [-7.03, 3.28, 40.49], [-7.03, 3.13, 38.83], [-5.17, 5.07, 38.24], [-5.16, 5.23, 36.57], [-5.16, 3.09, 36.35], [-7.03, 4.96, 36.06], [-5.17, 4.94, 34.23], [-7.04, -0.94, 33.95], [-7.03, 4.67, 33.72], [-7.03, 4.83, 32.05], [-5.17, -0.99, 31.48], [-5.16, -1.13, 29.82], [-5.17, 4.88, 29.56], [-7.03, -0.87, 29.22], [-5.19, 2.99, 27.46], [-7.02, 5.02, 27.25], [-7.04, 3.28, 27.03], [-7.08, 3.2, 25.31], [-5.17, 2.91, 45.03], [-5.17, 2.75, 43.37], [-5.17, 1.01, 43.14], [-7.04, 3.02, 42.85], [-5.17, -0.86, 41.0], [-7.04, 1.14, 40.73], [-7.03, -0.6, 40.49], [-7.03, -0.75, 38.83], [-5.17, 1.2, 38.24], [-5.16, 1.35, 36.57], [-5.16, -0.79, 36.35], [-7.03, 1.08, 36.06], [-5.17, 1.06, 34.23], [-7.04, 2.94, 33.95], [-7.03, 0.79, 33.72], [-7.03, 0.95, 32.05], [-5.17, 2.89, 31.48], [-5.17, 2.74, 29.82], [-5.16, 0.99, 29.57], [-7.04, 2.97, 29.25], [-5.16, -0.84, 27.39], [-7.05, 1.13, 27.04], [-7.05, -0.62, 27.01], [-7.08, -0.96, 25.31], [-8.9, -0.97, 45.03], [-8.9, -1.13, 43.37], [-8.9, -2.87, 43.14], [-10.77, -0.86, 42.85], [-8.9, 3.01, 41.0], [-10.77, -2.74, 40.73], [-10.76, 3.28, 40.49], [-10.76, 3.13, 38.83], [-8.9, -2.68, 38.24], [-8.9, -2.52, 36.57], [-8.89, 3.09, 36.35], [-10.76, -2.79, 36.06], [-8.9, -2.81, 34.23], [-10.77, -0.94, 33.95], [-10.76, -3.08, 33.72], [-10.76, -2.93, 32.05], [-8.9, -0.99, 31.48], [-8.9, -1.13, 29.82], [-8.9, -2.87, 29.57], [-10.78, -0.86, 29.21], [-8.9, 3.01, 27.48], [-10.78, -2.74, 27.24], [-10.77, 3.28, 27.03], [-10.7, 3.2, 25.31], [-8.9, 2.91, 45.03], [-8.9, 2.75, 43.37], [-8.9, 1.01, 43.14], [-10.77, 3.02, 42.85], [-8.9, -0.86, 41.0], [-10.77, 1.14, 40.73], [-10.76, -0.6, 40.49], [-10.76, -0.75, 38.83], [-8.9, 1.2, 38.24], [-8.9, 1.35, 36.57], [-8.89, -0.79, 36.35], [-10.76, 1.08, 36.06], [-8.9, 1.06, 34.23], [-10.77, 2.94, 33.95], [-10.76, 0.79, 33.72], [-10.76, 0.95, 32.05], [-8.9, 2.89, 31.48], [-8.9, 2.73, 29.83], [-8.9, 0.99, 29.57], [-10.77, 2.97, 29.25], [-8.9, -0.86, 27.46], [-10.76, 1.13, 27.04], [-10.77, -0.63, 27.01], [-10.74, -0.95, 25.31], [-1.44, 2.91, 45.03], [-1.44, 2.75, 43.37], [-1.44, 1.01, 43.14], [-3.31, 3.02, 42.85], [-1.44, 6.89, 41.0], [-3.31, 1.14, 40.73], [-3.3, -0.6, 40.49], [-3.3, -0.75, 38.83], [-1.44, 1.2, 38.24], [-1.43, 1.35, 36.57], [-1.43, 6.97, 36.35], [-3.3, 1.08, 36.06], [-1.44, 1.06, 34.23], [-3.31, 2.94, 33.95], [-3.3, 0.79, 33.72], [-3.3, 0.95, 32.05], [-1.44, 2.89, 31.48], [-1.45, 2.75, 29.82], [-1.44, 1.0, 29.56], [-3.31, 2.99, 29.22], [-1.42, 6.87, 27.45], [-3.26, 1.13, 27.11], [-3.29, -0.63, 26.98], [-3.17, -0.82, 25.27], [-1.44, 6.78, 45.03], [-1.44, 6.62, 43.37], [-1.44, 4.89, 43.14], [-3.31, -0.86, 42.85], [-1.44, 3.01, 41.0], [-3.31, 5.01, 40.73], [-3.3, 3.28, 40.49], [-3.3, 3.13, 38.83], [-1.44, 5.07, 38.24], [-1.43, 5.23, 36.57], [-1.43, 3.09, 36.35], [-3.3, 4.96, 36.06], [-1.44, 4.94, 34.23], [-3.31, -0.94, 33.95], [-3.3, 4.67, 33.72], [-3.3, 4.83, 32.05], [-1.44, 6.77, 31.48], [-1.44, 6.62, 29.82], [-1.45, 4.87, 29.57], [-3.31, -0.88, 29.22], [-1.45, 3.04, 27.38], [-3.35, 5.0, 27.12], [-3.33, 3.25, 26.98], [-3.46, 3.06, 25.27]], "relaxed_positions_A": [[-6.71, 1.28, 6.81], [-8.95, 2.58, 7.86], [-8.95, -0.0, 8.77], [-8.96, 2.58, 10.59], [-8.95, -0.0, 11.51], [-6.72, 1.29, 12.4], [-8.95, 0.0, 14.23], [-6.72, 1.29, 15.14], [-8.95, 2.58, 16.06], [-6.72, 1.29, 17.89], [-8.95, 2.59, 18.75], [-8.95, 0.04, 19.66], [-8.96, 2.69, 21.58], [-8.95, 0.11, 22.23], [-6.86, 1.16, 23.61], [-2.24, 1.28, 6.81], [-4.48, 2.58, 7.86], [-4.47, -0.0, 8.77], [-4.48, 2.58, 10.59], [-4.47, -0.0, 11.51], [-2.24, 1.29, 12.4], [-4.48, 0.0, 14.23], [-2.24, 1.29, 15.14], [-4.48, 2.58, 16.06], [-2.24, 1.29, 17.89], [-4.45, 2.58, 18.69], [-4.44, 0.06, 19.79], [-4.25, 2.58, 22.33], [-4.74, -0.04, 22.35], [-1.52, 1.32, 24.2], [-4.48, 5.16, 6.81], [-6.72, -1.3, 7.86], [-6.71, 3.87, 8.77], [-6.72, -1.3, 10.59], [-6.71, 3.87, 11.51], [-4.48, 5.17, 12.4], [-6.72, 3.88, 14.23], [-4.48, 5.17, 15.14], [-6.72, -1.29, 16.06], [-4.48, 5.17, 17.89], [-6.72, -1.29, 18.73], [-6.57, 3.8, 19.78], [-6.82, -1.33, 21.55], [-6.7, 3.92, 22.35], [-5.13, 5.23, 24.19], [-8.95, -2.59, 6.81], [-11.19, -1.3, 7.86], [-11.19, 3.87, 8.77], [-0.0, 2.58, 10.59], [-11.19, 3.87, 11.51], [-8.95, -2.58, 12.4], [0.0, 0.0, 14.23], [-8.95, -2.58, 15.14], [0.0, 2.58, 16.06], [-8.95, -2.58, 17.89], [-11.19, -1.29, 18.73], [-0.14, 7.68, 19.77], [-11.07, -1.34, 21.57], [-0.02, 0.03, 22.34], [-8.91, -2.72, 23.96], [-11.19, 1.28, 6.81], [-2.24, 6.46, 7.86], [-2.24, 3.87, 8.77], [-2.24, 6.46, 10.59], [-2.24, 3.87, 11.51], [0.0, 5.17, 12.4], [-2.24, 3.88, 14.23], [0.0, 5.17, 15.14], [-2.24, 6.46, 16.06], [0.0, 5.17, 17.89], [-2.26, 6.46, 18.69], [-2.27, 3.93, 19.79], [-2.44, 6.46, 22.26], [-1.96, 3.84, 22.35], [-11.05, 1.17, 23.61], [-5.18, -0.95, 45.03], [-5.18, -1.11, 43.38], [-5.18, 4.9, 43.15], [-7.04, -0.84, 42.86], [-5.18, 3.03, 41.01], [-7.04, 5.03, 40.73], [-7.04, 3.3, 40.5], [-7.04, 3.15, 38.84], [-5.17, 5.09, 38.25], [-5.17, 5.25, 36.58], [-5.17, 3.11, 36.36], [-7.04, 4.98, 36.07], [-5.17, 4.96, 34.24], [-7.04, -0.92, 33.96], [-7.04, 4.69, 33.73], [-7.04, 4.84, 32.06], [-5.18, -0.97, 31.48], [-5.17, -1.12, 29.82], [-5.17, 4.89, 29.6], [-7.04, -0.86, 29.28], [-5.19, 3.05, 27.5], [-7.04, 5.01, 27.22], [-7.05, 3.2, 27.01], [-7.1, 3.2, 25.3], [-5.18, 2.92, 45.03], [-5.18, 2.76, 43.38], [-5.18, 1.03, 43.15], [-7.04, 3.04, 42.86], [-5.18, -0.85, 41.01], [-7.04, 1.15, 40.73], [-7.04, -0.58, 40.5], [-7.04, -0.73, 38.84], [-5.17, 1.21, 38.25], [-5.17, 1.37, 36.58], [-5.17, -0.77, 36.36], [-7.04, 1.1, 36.07], [-5.17, 1.08, 34.24], [-7.04, 2.95, 33.96], [-7.04, 0.81, 33.73], [-7.04, 0.97, 32.06], [-5.18, 2.91, 31.48], [-5.17, 2.75, 29.82], [-5.17, 1.01, 29.6], [-7.04, 2.97, 29.31], [-5.17, -0.8, 27.43], [-7.06, 1.12, 27.04], [-7.04, -0.7, 26.99], [-7.08, -0.95, 25.28], [-8.91, -0.95, 45.03], [-8.91, -1.11, 43.38], [-8.91, -2.85, 43.15], [-10.77, -0.84, 42.86], [-8.91, 3.03, 41.01], [-10.78, -2.72, 40.73], [-10.77, 3.3, 40.5], [-10.77, 3.15, 38.84], [-8.91, -2.66, 38.25], [-8.9, -2.51, 36.58], [-8.9, 3.11, 36.36], [-10.77, -2.78, 36.07], [-8.91, -2.8, 34.24], [-10.77, -0.92, 33.96], [-10.77, -3.07, 33.73], [-10.77, -2.91, 32.06], [-8.91, -0.97, 31.48], [-8.91, -1.12, 29.82], [-8.91, -2.86, 29.61], [-10.78, -0.86, 29.28], [-8.91, 3.06, 27.53], [-10.79, -2.75, 27.22], [-10.76, 3.2, 27.01], [-10.7, 3.2, 25.3], [-8.91, 2.92, 45.03], [-8.91, 2.76, 43.38], [-8.91, 1.03, 43.15], [-10.77, 3.04, 42.86], [-8.91, -0.85, 41.01], [-10.78, 1.15, 40.73], [-10.77, -0.58, 40.5], [-10.77, -0.73, 38.84], [-8.91, 1.21, 38.25], [-8.9, 1.37, 36.58], [-8.9, -0.77, 36.36], [-10.77, 1.1, 36.07], [-8.91, 1.08, 34.24], [-10.77, 2.95, 33.96], [-10.77, 0.81, 33.73], [-10.77, 0.97, 32.06], [-8.91, 2.91, 31.48], [-8.91, 2.74, 29.83], [-8.91, 1.0, 29.6], [-10.78, 2.97, 29.31], [-8.91, -0.8, 27.5], [-10.77, 1.12, 27.03], [-10.77, -0.7, 26.98], [-10.74, -0.95, 25.28], [-1.45, 2.92, 45.03], [-1.44, 2.76, 43.38], [-1.45, 1.03, 43.15], [-3.31, 3.04, 42.86], [-1.45, 6.91, 41.01], [-3.31, 1.15, 40.73], [-3.31, -0.58, 40.5], [-3.31, -0.73, 38.84], [-1.44, 1.21, 38.25], [-1.44, 1.37, 36.58], [-1.44, 6.98, 36.36], [-3.31, 1.1, 36.07], [-1.44, 1.08, 34.24], [-3.31, 2.95, 33.96], [-3.31, 0.81, 33.73], [-3.31, 0.97, 32.06], [-1.45, 2.91, 31.48], [-1.45, 2.75, 29.82], [-1.45, 1.01, 29.6], [-3.31, 3.0, 29.28], [-1.43, 6.93, 27.49], [-3.29, 1.12, 27.09], [-3.29, -0.71, 26.95], [-3.17, -0.82, 25.25], [-1.45, 6.8, 45.03], [-1.44, 6.64, 43.38], [-1.45, 4.9, 43.15], [-3.31, -0.84, 42.86], [-1.45, 3.03, 41.01], [-3.31, 5.03, 40.73], [-3.31, 3.3, 40.5], [-3.31, 3.15, 38.84], [-1.44, 5.09, 38.25], [-1.44, 5.25, 36.58], [-1.44, 3.11, 36.36], [-3.31, 4.98, 36.07], [-1.44, 4.96, 34.24], [-3.31, -0.92, 33.96], [-3.31, 4.69, 33.73], [-3.31, 4.84, 32.06], [-1.45, 6.79, 31.48], [-1.45, 6.63, 29.82], [-1.46, 4.89, 29.6], [-3.31, -0.88, 29.28], [-1.46, 3.08, 27.43], [-3.35, 5.0, 27.1], [-3.33, 3.17, 26.95], [-3.45, 3.07, 25.25]], "largest_force_eV_per_A": 0.08}, "notes_on_the_results": {"warnings": ["The slab of K₂O carries a field, by which its levels are put 0.21 eV higher at the interface than in its middle. The values are less sure for that.", "Alone, the slab of K₂O has states deep in its gap, as a face that isn't fully reconstructed does. Its bare levels, the dipole and the work may therefore be far from a real surface's, and so may the line-up where the crystals hardly bond.", "The joined cell has next to no gap in r²SCAN, so the offsets depend on how the states there are filled."]}, "run_times": ["structure search with the learned potential PET-MAD and D3 (219 atoms): 790 s on 16 vCPUs (AMD EPYC).", "r²SCAN+rVV10 potentials and edges of a bulk crystal in our DFT code, 2 runs (3 to 16 atoms): 6 to 8 s each on 16 vCPUs (AMD EPYC).", "HSE06 band edges of a bulk crystal in our DFT code, 2 runs (3 to 16 atoms): 5 to 13 s each on 16 vCPUs (AMD EPYC, Intel Xeon).", "r²SCAN+rVV10 relaxation of a slab in our DFT code, 3 runs (75 to 219 atoms): 80 to 2,055 s each on 16 vCPUs (AMD EPYC).", "r²SCAN+rVV10 single point of a slab in our DFT code, 3 runs (75 to 219 atoms): 50 to 504 s each on 16 vCPUs (AMD EPYC, Intel Xeon)."]}